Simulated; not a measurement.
{"material": "Pm-3n V₃Si(100) on P4₂/mnm PbO₂(100)", "family": "metals on semiconductors and insulators", "design": {"substrate": "PbO2", "film": "V3Si", "fit": 1}, "method": "Our DFT code. r²SCAN+rVV10 with PAW at 480 eV and a dipole correction, on two stoichiometric slabs that meet at one interface, in vacuum. A metal's slab is about 12 Å thick, and another's about 18 to 22 Å, or less in the densest crystals. The learned potential PET-MAD, with D3, thins the strained film, relaxes each slab's far face, and searches the placings of a few stored endings. It moves a magnetic metal, and some other magnets, only as a whole, and those thin as a usual metal does. For up to three pairs of endings, DFT then relaxes up to 6 Å on each side of the interface, with the rest of the film rigid, and the same atoms of each slab alone. The values are those of the pair with the highest work of separation less the cost of its two cuts, which is the potential's less what the bare slabs gain in DFT. Band edges are the unstrained bulk crystals' in HSE06, plus spin–orbit shifts from r²SCAN in VASP where an element is as heavy as Cu (in a magnet, only with Se, Br, Te or I). They are lined up by the atoms' potentials in each slab's middle, and followed to the interface along any field there. Where a metal's carriers enter r²SCAN's own bands, they are read just behind the relaxed atoms. The crystals were relaxed once beforehand in VASP's r²SCAN+rVV10, and PET-MAD ranked their faces.", "check_against_measurements": {"summary": "The barriers were compared with published measurements on 249 pairs, whatever face was measured and with a pair's two barriers related by its measured gap, and were 0.45 eV off for electrons and 0.53 for holes (root mean square), with the largest misses on wide gaps. Their differences between two substrates under one metal beat predicting none, though for electrons only narrowly without the gaps of over 5 eV, but those between two metals on one substrate didn't: they were 0.44 eV off against 0.38, though 70% of those measured at 0.2 eV or more had the right sign. The works were compared with those of 62 pairs, mostly from liquid drops on ceramics or glass and then raised by 28% (the median by which the solid metals' calculated surface energies exceed their liquids' measured surface tensions), and were 0.76 J/m² too high on average, most of all on nitrides, SiC and diamond, and their differences were worse than predicting none (1.04 against 0.54 J/m²). The dipole is unchecked. Where two metals' barriers were calculated to differ by 0.65 eV or more, the measured difference was typically a third of that, so a ranking of metals is the calculation's, and may not hold in real contacts. The 25 electron barriers that were calculated at 0.6 eV or less, with 1.5 eV or more for holes, were 0.5 eV too low on average. About a fifth of the library was added after this comparison: most of its magnets, ordered alloys and semimetals, every crystal of over 24 atoms, and those with Pr, Nd or a noble gas. Eleven electron barriers with those metals, seven of them Cr's, were then 0.77 eV off, or 0.43 without Cr on BN, which was 2.2 eV too low. Three more were stopped unfinished.", "properties": {"electron barrier": {"bar": "missed, with an error in a change of substrate of 0.63 eV, against a bar of 0.40 and 1.31 for predicting no change", "least_change_taken_as_resolved": "0.65 eV"}, "hole barrier": {"bar": "missed, with an error in a change of substrate of 0.80 eV, against a bar of 0.40 and 1.71 for predicting no change", "least_change_taken_as_resolved": "0.8 eV"}}, "failed": {"a barrier's change between two metals on one substrate": "an error of 0.44 eV, against a bar of 0.40 and 0.38 for predicting no change", "work of separation": "an error in a change of 1.04 J/m², against a bar of 0.45 and 0.54 for predicting no change"}}, "known_limit": "Against measurements of liquid metals on crystals with a gap, this method's works of separation did worse than predicting no change. They are those of ideal, clean faces, and can be many times the measured ones, above all on diamond, SiC and nitrides.", "no_result": "PbO₂ has no gap in HSE06 with spin–orbit coupling.", "run_times": ["r²SCAN+rVV10 potentials and edges of a bulk crystal in our DFT code (6 atoms): 19 s on 16 vCPUs (Intel Xeon).", "HSE06 band edges of a bulk crystal in our DFT code (6 atoms): 9 s on 16 vCPUs (AMD EPYC).", "structure search with the learned potential PET-MAD and D3 (168 atoms): 503 s on 16 vCPUs (AMD EPYC)."]}